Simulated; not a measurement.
{"material": "amorphous Si₈₅Mg₁₀Y₅ oxynitride with 30% N", "family": "silicate, aluminate and oxynitride glasses", "design": {"Al": 0, "Mg": 10, "Sr": 0, "La": 0, "Y": 5, "Sc": 0, "Ta": 0, "Ti": 0, "nitrogen": 30}, "nominal_atomic_percent": {"Si": 32.31, "Mg": 3.8, "Y": 1.9, "O": 43.39, "N": 18.59}, "method": "One small cell of this glass, which a learned potential quenched from the melt. r²SCAN in the DFT code relaxed the atoms without spin, in a cell whose volume the potential had set, and HSE06 was run on the result. A gap lies between a cell's highest filled and lowest empty levels at Γ, so tail and defect states count. The formation energy is from the elements' crystals and O₂ and N₂ molecules, with no correction. The quench is many orders of magnitude faster than any real melt's, and the glass has no hydrogen or pores, so a deposited film may be denser or lighter. This composition may crystallise, unmix or lose nitrogen when it is really melted.", "check_against_measurements": "None of these values has been checked against measurements.", "atoms_in_the_cell": {"Mg": 3, "N": 15, "O": 34, "Si": 26, "Y": 1}, "shows_crystalline_order": false, "formation_energy_ev_per_atom": -2.286, "r2scan_gap_ev": 3.981, "hse06_gap_ev": 4.953, "relaxation": {"converged": true, "steps": 6, "energy_change_ev": -0.127, "largest_force_left_ev_per_angstrom": 0.042}, "structure_from_the_learned_potential": {"cubic_cell_side_angstrom": 10.076, "positions_angstrom": {"Mg": [[4.217, 5.936, 1.504], [9.57, 3.979, 5.896], [8.614, 7.858, 9.389]], "N": [[5.025, 7.655, 1.966], [7.741, 3.903, 9.683], [6.852, 9.314, 3.365], [0.01, 2.597, 0.302], [8.61, 3.095, 2.214], [9.002, 6.136, 8.289], [0.173, 6.813, 3.398], [2.518, 9.14, 2.117], [3.977, 2.89, 5.06], [6.842, 1.584, 8.06], [2.596, 2.79, 8.708], [1.5, 8.935, 4.854], [1.408, 0.27, 9.753], [4.198, 4.957, 9.853], [2.676, 2.796, 1.079]], "O": [[8.396, 2.585, 4.878], [9.956, 0.308, 1.83], [1.498, 5.336, 8.186], [2.072, 5.543, 1.796], [5.284, 2.514, 10.016], [8.245, 7.713, 5.056], [7.959, 4.013, 6.968], [2.942, 9.398, 7.594], [4.138, 4.202, 2.655], [4.917, 0.194, 1.662], [3.749, 8.665, 9.866], [7.422, 6.638, 2.865], [4.149, 7.047, 7.92], [5.545, 9.274, 7.979], [8.236, 9.216, 8.128], [1.466, 1.466, 4.862], [3.892, 4.602, 7.239], [6.382, 4.008, 3.961], [5.685, 1.758, 3.503], [9.226, 0.043, 4.781], [2.795, 7.13, 4.077], [0.825, 8.004, 8.289], [1.549, 3.622, 6.239], [6.274, 5.605, 8.113], [1.725, 3.658, 3.639], [9.671, 5.407, 1.066], [0.566, 7.85, 0.914], [0.687, 6.49, 6.038], [7.661, 1.306, 0.561], [0.609, 0.304, 7.042], [4.203, 9.647, 4.154], [6.942, 0.019, 5.951], [7.534, 8.174, 0.82], [8.708, 4.996, 4.348]], "Si": [[2.846, 8.814, 3.797], [6.87, 2.32, 9.573], [5.43, 0.182, 3.212], [1.243, 7.25, 4.695], [1.094, 9.441, 1.161], [7.992, 3.607, 3.701], [4.083, 8.904, 1.332], [1.577, 2.065, 9.951], [6.968, 10.011, 7.676], [6.708, 7.959, 2.146], [9.05, 3.941, 0.724], [0.629, 6.438, 1.788], [7.828, 9.301, 4.787], [7.785, 4.965, 8.273], [9.068, 1.605, 1.332], [4.935, 3.222, 3.757], [2.324, 2.83, 4.958], [1.423, 9.549, 8.182], [3.855, 3.296, 9.913], [4.668, 5.567, 8.355], [8.619, 6.588, 3.923], [2.499, 3.975, 2.269], [0.446, 6.503, 7.705], [0.636, 0.192, 5.41], [4.151, 8.596, 8.309], [2.383, 4.09, 7.618]], "Y": [[6.56, 2.476, 6.1]]}}, "structure_relaxed_by_dft": {"cubic_cell_side_angstrom": 10.076, "positions_angstrom": {"Mg": [[4.326, 5.908, 1.53], [9.54, 3.893, 5.873], [8.55, 7.892, 9.36]], "N": [[5.041, 7.67, 1.977], [7.735, 3.903, 9.668], [6.87, 9.308, 3.371], [0.017, 2.615, 0.296], [8.6, 3.099, 2.205], [8.966, 6.168, 8.28], [0.166, 6.813, 3.409], [2.538, 9.153, 2.132], [3.969, 2.864, 5.031], [6.811, 1.59, 8.058], [2.593, 2.8, 8.718], [1.515, 8.946, 4.854], [1.412, 0.262, 9.762], [4.193, 4.951, 9.854], [2.684, 2.76, 1.088]], "O": [[8.352, 2.576, 4.86], [9.962, 0.306, 1.837], [1.453, 5.317, 8.177], [2.06, 5.525, 1.788], [5.286, 2.5, 10.031], [8.247, 7.707, 5.064], [7.95, 4.01, 6.961], [2.966, 9.406, 7.595], [4.136, 4.187, 2.638], [4.937, 0.199, 1.669], [3.773, 8.703, 9.873], [7.434, 6.641, 2.841], [4.122, 7.045, 7.95], [5.597, 9.221, 8.009], [8.268, 9.259, 8.112], [1.43, 1.484, 4.841], [3.876, 4.602, 7.245], [6.357, 4.021, 3.948], [5.723, 1.756, 3.498], [9.225, 0.029, 4.83], [2.793, 7.128, 4.076], [0.835, 8.013, 8.269], [1.54, 3.615, 6.24], [6.252, 5.574, 8.102], [1.718, 3.672, 3.631], [9.649, 5.42, 1.071], [0.586, 7.848, 0.932], [0.693, 6.503, 6.038], [7.679, 1.295, 0.548], [0.655, 0.327, 7.049], [4.222, 9.648, 4.159], [6.922, 0.02, 5.957], [7.524, 8.22, 0.809], [8.68, 4.982, 4.341]], "Si": [[2.871, 8.808, 3.806], [6.869, 2.312, 9.581], [5.449, 0.178, 3.212], [1.248, 7.259, 4.696], [1.116, 9.434, 1.178], [7.96, 3.602, 3.685], [4.105, 8.915, 1.336], [1.577, 2.068, 9.951], [6.978, 10.02, 7.675], [6.723, 7.978, 2.14], [9.036, 3.953, 0.718], [0.63, 6.427, 1.798], [7.817, 9.295, 4.808], [7.774, 4.974, 8.262], [9.082, 1.603, 1.32], [4.935, 3.203, 3.733], [2.313, 2.837, 4.945], [1.45, 9.546, 8.183], [3.863, 3.293, 9.926], [4.651, 5.57, 8.355], [8.605, 6.583, 3.929], [2.499, 3.965, 2.256], [0.42, 6.514, 7.708], [0.643, 0.191, 5.419], [4.176, 8.605, 8.318], [2.373, 4.091, 7.625]], "Y": [[6.52, 2.491, 6.12]]}}, "run_times": ["a learned potential's quench at 7 K/ps in LAMMPS, 4 melts to a run, 4 runs (400 to 402 atoms): 4,256 to 4,359 s each on 4 vCPUs (AMD EPYC).", "a learned potential's quench of 6 small cells in LAMMPS (79 atoms): 311 s on 4 vCPUs (AMD EPYC).", "r²SCAN relaxation, 6 runs (76 to 79 atoms): 21 to 129 s each on 16 vCPUs (Intel Xeon).", "r²SCAN single point, 6 runs (76 to 79 atoms): 6 to 16 s each on 16 vCPUs (Intel Xeon).", "HSE06 single point, 6 runs (76 to 79 atoms): 17 to 39 s each on 16 vCPUs (Intel Xeon)."]}